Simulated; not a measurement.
{"formula": "Pa2N3Cl", "space_group": "C2/m", "property": "orbital make-up of the electronic states", "method": {"name": "r²SCAN+rVV10, with Löwdin's projections of the states", "program": "our DFT code", "known_error": "In our tests on 61 crystals, our DFT code and VASP agreed within 0.05 eV on a centre and 1 point on a share nine times in ten, but another choice of orbitals often changes a share by 10 to 60% of itself, and typically moves a centre by 0.1 eV, or by 0.3 for an early metal's d and 0.7 for a metal's p."}, "notes": ["Our DFT code projects the states on free atoms' orbitals, made orthogonal by Löwdin's method, and our own script averages over energy, so counts and shares are approximate.", "A shell's centre is the mean energy of the middle 80% of its filled states, over all its element's atoms, and its marks are the means around their 10% and 90% points. Its count includes its share of the bonds, so a formally empty shell has one too.", "What a shell has below the lowest energy that is counted, as in the 2s bands of N, O and F, is left out, so its count can be short.", "Energies are from the valence-band top, and states are counted down to −12 eV. A shell may have gaps between its marks, so its centre is a mean and needn't be a level. Weight in a distant band can pull a mark far out, and the centre too.", "In reality the 5f states of Pa are much changed by spin–orbit coupling and by correlation, which are left out, so their figures are only a rough guide.", "The shares of the highest filled and the lowest empty state are means over any states that are degenerate with them. Those within 0.3 eV can differ, since a flatter band nearby can outweigh that state.", "The rest of the states lies in shells that aren't named, such as most elements' outer s, or in no orbital, as between the atoms. Most metals' empty p shells aren't projected on, so their neighbours' counts and shares take in part of that weight.", "The d shell of Pa is wide enough to take in part of the neighbours' states, so its weight in the filled states can be too high.", "The remaining notes are on the crystal's structure and ground state.", "Few compounds of Pa have been made, so a missing competing phase is likelier than usual.", "The gap in r²SCAN+rVV10 is typically 20 to 30% too narrow, by our tests."], "caution": "The crystal's structure or ground state is in some doubt; see the notes after the results.", "values": {"filled_shells": {"Pa 6d": {"electrons_per_atom": 1.9, "centre_eV": -3.21, "lower_mark_eV": -8.0, "upper_mark_eV": -1.2}, "Pa 5f": {"electrons_per_atom": 1.6, "centre_eV": -1.38, "lower_mark_eV": -4.0, "upper_mark_eV": -0.2}, "N 2p": {"electrons_per_atom": 3.7, "centre_eV": -1.91, "lower_mark_eV": -3.7, "upper_mark_eV": -0.4}, "Cl 3p": {"electrons_per_atom": 5.3, "centre_eV": -3.72, "lower_mark_eV": -4.6, "upper_mark_eV": -2.3}}, "shares_within_0.3_eV_of_the_valence_band_top_percent": {"N 2p": 60, "Pa 5f": 28, "Pa 6d": 5, "Cl 3p": 2, "the rest": 5}, "shares_within_0.3_eV_of_the_conduction_band_bottom_percent": {"Pa 5f": 89, "Pa 6d": 8, "N 2p": 1, "Cl 3p": 1, "the rest": 2}, "shares_of_the_highest_filled_state_percent": {"N 2p": 61, "Pa 5f": 26, "Cl 3p": 5, "Pa 6d": 3, "the rest": 5}, "shares_of_the_lowest_empty_state_percent": {"Pa 5f": 85, "Pa 6d": 7, "N 2p": 2, "the rest": 6}}, "structure": {"cell": {"a": 16.311, "b": 3.851, "c": 6.604, "beta": 92.27}, "sites": [["Pa", "4i", 0.159, 0, 0.4258], ["Pa", "4i", 0.3393, 0, 0.114], ["N", "4i", 0.12, 0, 0.7372], ["N", "4i", 0.2014, 0, 0.1042], ["N", "4i", 0.3009, 0, 0.4491], ["Cl", "4i", 0.4542, 0, 0.7671]], "relaxed_in": "r²SCAN+rVV10", "starting_structure": "a guess, made by putting other elements into another crystal's structure, and relaxing or resizing it with learned potentials"}, "ground_state": {"method": "r²SCAN+rVV10", "program": "our DFT code", "energy_above_hull_meV_per_atom": 0, "magnetic_order": "none"}, "notes_on_the_results": {"notes": ["The remaining notes are on the crystal's structure and ground state.", "The crystal's strongest bonds, judged by their lengths, formed layers before its relaxation, and now form a three-dimensional network."]}, "run_times": {"this_property": ["Our DFT code, r²SCAN+rVV10 single point with density of states (12 atoms, 196 k-points, 2,025-point k-mesh for the density of states): 31 s on 16 vCPUs (AMD EPYC)."]}}